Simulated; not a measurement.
{"formula": "Li3Pt2P", "space_group": "I4_1/amd", "property": "plasma frequency and Fermi velocity", "method": {"name": "r²SCAN", "program": "The DFT code and BoltzTraP2 26.3.1", "known_error": "In our tests on 28 metals, its plasma frequencies missed the measured ones by 13% in the median and were mostly too high, most of all in the magnets Fe and FeSn, at 1.7 and 2.6 times the measured."}, "notes": ["BoltzTraP2 interpolated the bands from 975 irreducible k-points. The sums over the Fermi surface are at 300 K, without spin–orbit coupling. The plasma frequency is Drude's, unscreened. All electrons are taken to have one mean free path λ, which isn't calculated. Correlations that make electrons heavier are left out."], "structure": {"origin_choice": 2, "cell": {"a": 3.874, "c": 20.249}, "sites": [["Li", "4a", 0, 0.75, 0.125], ["Li", "8e", 0, 0.25, 0.0424], ["Pt", "8e", 0, 0.25, 0.2017], ["P", "4b", 0, 0.25, 0.375]], "relaxed_in": "r²SCAN", "starting_structure": "a guess, made by putting other elements into another crystal's structure, and relaxing or resizing it with learned potentials"}, "values": {"plasma_frequency_eV": 3.86, "rms_fermi_velocity_1e5_m_per_s": 5.67, "resistivity_times_mean_free_path_1e-16_ohm_m2": 19.9, "lowest_plasma_frequency_eV": 3.09, "highest_plasma_frequency_eV": 4.19, "resistivity_times_mean_free_path_along_best_axis_1e-16_ohm_m2": 16.9, "resistivity_times_mean_free_path_along_worst_axis_1e-16_ohm_m2": 30.9}, "ground_state": {"method": "r²SCAN", "program": "dft", "energy_above_hull_meV_per_atom": 0, "magnetic_order": "none"}, "notes_on_the_results": {"notes": ["The plasma frequency is 4.19 eV in the ab plane and 3.09 along c, with a root mean square of 3.86. On their own k-mesh, these sums have 0.22 states per eV and atom at the Fermi level.", "The resistivity times λ is 16.9 × 10⁻¹⁶ Ω m² in the ab plane and 30.9 along c, with a harmonic mean of 19.9."]}, "run_times": {"this_property": ["r²SCAN single point with band energies (12 atoms, 288 k-points, bands at 65 k-points): 16 s on 4 vCPUs (Intel Xeon).", "r²SCAN single point with band energies, 6 runs (12 atoms, 288 k-points): from 6 s (bands at 335 k-points) to 31 s (bands at 320 k-points) on 16 vCPUs, summing to 1.9 min.", "BoltzTraP2, band interpolation and Boltzmann transport, 4 runs (12 atoms, 7 bands): from 8 s (335 irreducible k-points) to 18 s (975 irreducible k-points) on 4 vCPUs (Intel Xeon), summing to 46 s.", "Together these used 34 vCPU-minutes."]}}